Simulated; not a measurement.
{"series": "Ordered monolayers: R = butyl; bare Au(111); 5.49 molecules per nm²", "what_changes": "the head", "about": "These values are gathered from the members' own records, and the series may have further members that aren't given here. A pair of members is compared in the methods that have both. The methods disagree on it if two put it in opposite orders, each by more than any stated margin, and it's otherwise too close to tell if one is within that margin. Signs are counted likewise. A percentage is null where the mean size is within the margin. Agreement between methods doesn't show that they're right.", "quantities": [{"quantity": "the energy of the equation, per molecule, in eV", "methods_and_checks": ["Plane-wave PAW DFT in VASP 6.6.1, at 0 K with no vibrations. rev-vdW-DF2 relaxed the structures, and r²SCAN+rVV10, optB88-vdW and BEEF-vdW are single points on those. These calculations missed our marks against measured monolayers, as their changes of work function are off by 69 to 87%, mostly too negative, and their energies are unchecked. A second, harder search of 55 random layers found a packing over 0.1 eV lower for 3 of them, by up to 0.3 eV (16%). It moved their changes of work function, which depend strongly on the packing, by about 0.14 eV (12%) on average, and by up to 1.6 eV."], "members": [{"member": "R–COOH → RCOO* + ½ H₂", "rev-vdW-DF2": -0.04, "r²SCAN+rVV10": -0.15, "optB88-vdW": -0.26, "BEEF-vdW": 0.42}, {"member": "R–C≡CH → RCC* + ½ H₂", "note": "This layer is overcrowded: in rev-vdW-DF2 that of 3.92 per nm², at -0.13 eV a molecule, is lower even per area.", "rev-vdW-DF2": -0.03, "r²SCAN+rVV10": -0.09, "optB88-vdW": -0.09, "BEEF-vdW": 0.48}, {"member": "R–NH₂ → RNH₂*", "note": "Not every molecule has a bond to the face, going by distances.", "rev-vdW-DF2": -0.88, "r²SCAN+rVV10": -0.95, "optB88-vdW": -1.04, "BEEF-vdW": -0.57}, {"member": "R–OH → RO* + ½ H₂", "rev-vdW-DF2": 0.6, "r²SCAN+rVV10": 0.56, "optB88-vdW": 0.44, "BEEF-vdW": 1.03}, {"member": "R–SH → RS* + ½ H₂", "note": "This layer is overcrowded: in rev-vdW-DF2 that of 4.58 per nm², at -0.84 eV a molecule, is lower even per area.", "rev-vdW-DF2": -0.68, "r²SCAN+rVV10": -0.73, "optB88-vdW": -0.78, "BEEF-vdW": -0.12}], "agreement": {"margin": 0.1, "all methods": {"on_each_member's_sign": {"agree": 3, "disagree": 1, "too_close_to_tell": 1}, "on_each_pair's_order": {"agree": 9, "disagree": 0, "too_close_to_tell": 1}}, "r²SCAN+rVV10 against rev-vdW-DF2": {"on_each_member's_sign": {"agree": 3, "disagree": 0, "too_close_to_tell": 2}, "on_each_pair's_order": {"agree": 9, "disagree": 0, "too_close_to_tell": 1}, "mean_difference": -0.066, "mean_absolute_difference_as_percent_of_the_mean_size": 14.8, "mean_absolute_difference_in_changes_between_members_as_percent_of_their_mean_size": 4.4}, "optB88-vdW against rev-vdW-DF2": {"on_each_member's_sign": {"agree": 3, "disagree": 0, "too_close_to_tell": 2}, "on_each_pair's_order": {"agree": 9, "disagree": 0, "too_close_to_tell": 1}, "mean_difference": -0.14, "mean_absolute_difference_as_percent_of_the_mean_size": 31.4, "mean_absolute_difference_in_changes_between_members_as_percent_of_their_mean_size": 10.5}, "BEEF-vdW against rev-vdW-DF2": {"on_each_member's_sign": {"agree": 3, "disagree": 0, "too_close_to_tell": 2}, "on_each_pair's_order": {"agree": 9, "disagree": 0, "too_close_to_tell": 1}, "mean_difference": 0.454, "mean_absolute_difference_as_percent_of_the_mean_size": 101.8, "mean_absolute_difference_in_changes_between_members_as_percent_of_their_mean_size": 16.1}}}, {"quantity": "the change of work function, in eV", "methods_and_checks": ["Plane-wave PAW DFT in VASP 6.6.1, at 0 K with no vibrations. rev-vdW-DF2 relaxed the structures, and r²SCAN+rVV10, optB88-vdW and BEEF-vdW are single points on those. These calculations missed our marks against measured monolayers, as their changes of work function are off by 69 to 87%, mostly too negative, and their energies are unchecked. A second, harder search of 55 random layers found a packing over 0.1 eV lower for 3 of them, by up to 0.3 eV (16%). It moved their changes of work function, which depend strongly on the packing, by about 0.14 eV (12%) on average, and by up to 1.6 eV."], "members": [{"member": "R–COOH → RCOO* + ½ H₂", "rev-vdW-DF2": -1.03, "r²SCAN+rVV10": -0.87, "optB88-vdW": -0.97, "BEEF-vdW": -0.76}, {"member": "R–C≡CH → RCC* + ½ H₂", "note": "This layer is overcrowded: in rev-vdW-DF2 that of 3.92 per nm², at -0.13 eV a molecule, is lower even per area.", "rev-vdW-DF2": -2.26, "r²SCAN+rVV10": -2.24, "optB88-vdW": -2.23, "BEEF-vdW": -2.07}, {"member": "R–NH₂ → RNH₂*", "note": "Not every molecule has a bond to the face, going by distances.", "rev-vdW-DF2": -2.21, "r²SCAN+rVV10": -2.18, "optB88-vdW": -2.21, "BEEF-vdW": -2.1}, {"member": "R–OH → RO* + ½ H₂", "rev-vdW-DF2": -0.73, "r²SCAN+rVV10": -0.55, "optB88-vdW": -0.67, "BEEF-vdW": -0.46}, {"member": "R–SH → RS* + ½ H₂", "note": "This layer is overcrowded: in rev-vdW-DF2 that of 4.58 per nm², at -0.84 eV a molecule, is lower even per area.", "rev-vdW-DF2": -1.15, "r²SCAN+rVV10": -1.0, "optB88-vdW": -1.06, "BEEF-vdW": -0.89}], "agreement": {"margin": 0.3, "all methods": {"on_each_member's_sign": {"agree": 5, "disagree": 0}, "on_each_pair's_order": {"agree": 7, "disagree": 0, "too_close_to_tell": 3}}, "r²SCAN+rVV10 against rev-vdW-DF2": {"on_each_member's_sign": {"agree": 5, "disagree": 0}, "on_each_pair's_order": {"agree": 7, "disagree": 0, "too_close_to_tell": 3}, "mean_difference": 0.108, "mean_absolute_difference_as_percent_of_the_mean_size": 7.3, "mean_absolute_difference_in_changes_between_members_as_percent_of_their_mean_size": 10.6}, "optB88-vdW against rev-vdW-DF2": {"on_each_member's_sign": {"agree": 5, "disagree": 0}, "on_each_pair's_order": {"agree": 7, "disagree": 0, "too_close_to_tell": 3}, "mean_difference": 0.048, "mean_absolute_difference_as_percent_of_the_mean_size": 3.3, "mean_absolute_difference_in_changes_between_members_as_percent_of_their_mean_size": 5.0}, "BEEF-vdW against rev-vdW-DF2": {"on_each_member's_sign": {"agree": 5, "disagree": 0}, "on_each_pair's_order": {"agree": 7, "disagree": 0, "too_close_to_tell": 3}, "mean_difference": 0.22, "mean_absolute_difference_as_percent_of_the_mean_size": 14.9, "mean_absolute_difference_in_changes_between_members_as_percent_of_their_mean_size": 9.4}}}]}